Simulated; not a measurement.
{"series": "Ordered monolayers: R = pentafluorophenyl; bare Cu₂O(111); 3.23 molecules per nm²", "what_changes": "the head", "about": "These values are gathered from the members' own records, and the series may have further members that aren't given here. A pair of members is compared in the methods that have both. The methods disagree on it if two put it in opposite orders, each by more than any stated margin, and it's otherwise too close to tell if one is within that margin. Signs are counted likewise. A percentage is null where the mean size is within the margin. Agreement between methods doesn't show that they're right.", "quantities": [{"quantity": "the energy of the equation, per molecule, in eV", "methods_and_checks": ["Plane-wave PAW DFT in VASP 6.6.1, at 0 K with no vibrations. rev-vdW-DF2 relaxed the structures, and r²SCAN+rVV10, optB88-vdW and BEEF-vdW are single points on those. These calculations missed our marks against measured monolayers, as their changes of work function are off by 69 to 87%, mostly too negative, and their energies are unchecked. A second, harder search of 55 random layers found a packing over 0.1 eV lower for 3 of them, by up to 0.3 eV (16%). It moved their changes of work function, which depend strongly on the packing, by about 0.14 eV (12%) on average, and by up to 1.6 eV."], "members": [{"member": "R–COOH → RCOO* + H*", "note": "One of the face's Cu has moved by 1.4 Å under the layer, and the values include that change of the face.", "rev-vdW-DF2": -1.97, "r²SCAN+rVV10": -2.15, "optB88-vdW": -2.24, "BEEF-vdW": -1.8}, {"member": "R–PO(OH)₂ → RPO₃H* + H*", "note": "One of the face's Cu has moved by 1.1 Å under the layer, and the values include that change of the face.", "rev-vdW-DF2": -2.68, "r²SCAN+rVV10": -2.95, "optB88-vdW": -3.0, "BEEF-vdW": -2.42}, {"member": "R–SH → RS* + H*", "note": "The molecules have pulled 1 Cu a cell out of the face, so they may go on to etch it.", "rev-vdW-DF2": -2.14, "r²SCAN+rVV10": -2.46, "optB88-vdW": -2.36, "BEEF-vdW": -1.88}], "agreement": {"margin": 0.1, "all methods": {"on_each_member's_sign": {"agree": 3, "disagree": 0}, "on_each_pair's_order": {"agree": 2, "disagree": 0, "too_close_to_tell": 1}}, "r²SCAN+rVV10 against rev-vdW-DF2": {"on_each_member's_sign": {"agree": 3, "disagree": 0}, "on_each_pair's_order": {"agree": 3, "disagree": 0}, "mean_difference": -0.257, "mean_absolute_difference_as_percent_of_the_mean_size": 11.3, "mean_absolute_difference_in_changes_between_members_as_percent_of_their_mean_size": 19.7}, "optB88-vdW against rev-vdW-DF2": {"on_each_member's_sign": {"agree": 3, "disagree": 0}, "on_each_pair's_order": {"agree": 3, "disagree": 0}, "mean_difference": -0.27, "mean_absolute_difference_as_percent_of_the_mean_size": 11.9, "mean_absolute_difference_in_changes_between_members_as_percent_of_their_mean_size": 14.1}, "BEEF-vdW against rev-vdW-DF2": {"on_each_member's_sign": {"agree": 3, "disagree": 0}, "on_each_pair's_order": {"agree": 2, "disagree": 0, "too_close_to_tell": 1}, "mean_difference": 0.23, "mean_absolute_difference_as_percent_of_the_mean_size": 10.2, "mean_absolute_difference_in_changes_between_members_as_percent_of_their_mean_size": 12.7}}}, {"quantity": "the change of work function, in eV", "methods_and_checks": ["Plane-wave PAW DFT in VASP 6.6.1, at 0 K with no vibrations. rev-vdW-DF2 relaxed the structures, and r²SCAN+rVV10, optB88-vdW and BEEF-vdW are single points on those. These calculations missed our marks against measured monolayers, as their changes of work function are off by 69 to 87%, mostly too negative, and their energies are unchecked. A second, harder search of 55 random layers found a packing over 0.1 eV lower for 3 of them, by up to 0.3 eV (16%). It moved their changes of work function, which depend strongly on the packing, by about 0.14 eV (12%) on average, and by up to 1.6 eV."], "members": [{"member": "R–COOH → RCOO* + H*", "note": "One of the face's Cu has moved by 1.4 Å under the layer, and the values include that change of the face.", "rev-vdW-DF2": 0.78, "r²SCAN+rVV10": 0.78, "optB88-vdW": 0.8, "BEEF-vdW": 0.92}, {"member": "R–PO(OH)₂ → RPO₃H* + H*", "note": "One of the face's Cu has moved by 1.1 Å under the layer, and the values include that change of the face.", "rev-vdW-DF2": 0.56, "r²SCAN+rVV10": 0.56, "optB88-vdW": 0.58, "BEEF-vdW": 0.73}, {"member": "R–SH → RS* + H*", "note": "The molecules have pulled 1 Cu a cell out of the face, so they may go on to etch it.", "rev-vdW-DF2": 0.09, "r²SCAN+rVV10": 0.05, "optB88-vdW": 0.1, "BEEF-vdW": 0.21}], "agreement": {"margin": 0.3, "all methods": {"on_each_member's_sign": {"agree": 2, "disagree": 0, "too_close_to_tell": 1}, "on_each_pair's_order": {"agree": 2, "disagree": 0, "too_close_to_tell": 1}}, "r²SCAN+rVV10 against rev-vdW-DF2": {"on_each_member's_sign": {"agree": 2, "disagree": 0, "too_close_to_tell": 1}, "on_each_pair's_order": {"agree": 2, "disagree": 0, "too_close_to_tell": 1}, "mean_difference": -0.0133, "mean_absolute_difference_as_percent_of_the_mean_size": 2.8, "mean_absolute_difference_in_changes_between_members_as_percent_of_their_mean_size": 5.8}, "optB88-vdW against rev-vdW-DF2": {"on_each_member's_sign": {"agree": 2, "disagree": 0, "too_close_to_tell": 1}, "on_each_pair's_order": {"agree": 2, "disagree": 0, "too_close_to_tell": 1}, "mean_difference": 0.0167, "mean_absolute_difference_as_percent_of_the_mean_size": 3.5, "mean_absolute_difference_in_changes_between_members_as_percent_of_their_mean_size": 1.4}, "BEEF-vdW against rev-vdW-DF2": {"on_each_member's_sign": {"agree": 2, "disagree": 0, "too_close_to_tell": 1}, "on_each_pair's_order": {"agree": 2, "disagree": 0, "too_close_to_tell": 1}, "mean_difference": 0.143, "mean_absolute_difference_as_percent_of_the_mean_size": 30.1, "mean_absolute_difference_in_changes_between_members_as_percent_of_their_mean_size": 7.2}}}]}